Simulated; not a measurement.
{"property": "nucleation of a metal on a surface: a small cluster, flat against heaped", "metal": "Sb", "atoms": 6, "substrate": "monolayer MoTe₂", "series": ["Sb clusters on monolayer MoTe₂, by the number of atoms", "Clusters of 6 atoms on monolayer MoTe₂, by the metal", "Clusters of 6 Sb atoms, by the substrate"], "slab": "It's one free-standing layer. Its cell has 48 atoms.", "method": "Plane-wave PAW DFT, with a dipole correction, a 2×2 k-mesh and 0.03 eV of Gaussian smearing, from which the energies are extrapolated to none. r²SCAN+rVV10 (cutoff 450 eV) chose the structures. PBEsol (420 eV) and rev-vdW-DF2 (420 eV) relaxed those again wherever they give a value, with no wider search. Each of these has its own lattice constant. HSE06+D3(BJ) (420 eV) gives single points on r²SCAN+rVV10's structures. In the DFT code each final energy had a search for lower electronic states with collinear spins, which doesn't try every magnetic order. There is no spin–orbit, zero-point or thermal term, and no vibrations were calculated. The free atom is in each method's lowest state, which needn't be the real atom's.", "search": "The learned potentials PET-MAD-S v1.6.0 and PET-OMat-S v1.0.0 (with D3) and a third one relaxed 510 random, grown and altered starts, and any that split or came within 4.3 Å of its periodic image was dropped. r²SCAN+rVV10 at 450 eV on a 1×1 k-mesh shifted off Γ began to relax 22 of their low structures, and went on with 6, of which 4 had the full settings. A potential also chose some of the relaxations' steps, but every structure here ends on DFT's own forces (at most 0.06 eV/Å, or 0.08 in the other relaxed methods).", "definitions": "A cluster is heaped if an atom sits on top of others, or stands over 1.2 Å above one and clearly further from the slab, so an upright one counts. Any other is called flat, and can be tilted, puckered or even three-dimensional. Either may be a saddle. One under which a bond of the slab has parted counts apart, as reacted. Reactions, alloying and defects weren't searched for. But for their difference, the energies are of the lower of flat and heaped, and a positive binding is a gain.", "known_errors": "This method missed our own marks against measurements. In r²SCAN+rVV10, dimers' binding on metals had a median error of 47% (0.09 eV; always guessing the measured median gives 34%), too strong in 6 of 14, with the right sign in 10 of 11 changes over 0.1 eV. Lone atoms' binding, nearly all on metals, had a median error of 26% (0.53 eV; always guessing the measured median gives 15%), too strong in 21 of 26, with the right sign in 48 of 62 changes over 0.1 eV. Whether the flat cluster of six is the lower gave the observed wetting in 50 of 59 pairs, and wrongly said 'wets' in 9 and 'does not wet' in 0, while guessing that metals alone are wetted gets 50. No nitride, silica or passivated face was among these. A search of twice the effort from another seed, on 25 random pairs of this sort, ended over 0.1 eV lower for 8 of 129 structures and as much higher for 1 (by at most 1.2 eV, or 11% of that one's binding against free atoms). It found 6 forms that the first hadn't, and missed 3. With a denser mesh (and a metal one layer thicker) or a wider sheet, the binding per atom of 12 clusters of four against free atoms moved by at most 0.09 eV (2%). Heaped less flat moved by at most 0.11 eV (10% of its mean size), but for one case whose new search missed the lowest heap, by 2.0 eV.", "note": "Its flat form's atoms differ in height by 1.1 Å, so that form isn't a level layer.", "energies_eV": {"heaped less flat, for the whole cluster (positive if flat is lower)": {"r²SCAN+rVV10": -1.83, "PBEsol": -1.73, "rev-vdW-DF2": -1.57, "HSE06+D3(BJ)": -1.72}, "binding per atom, against lone adatoms": {"r²SCAN+rVV10": 1.97, "PBEsol": 2.07, "rev-vdW-DF2": 1.96, "HSE06+D3(BJ)": 1.89}, "binding of the last atom, against a lone adatom": {"r²SCAN+rVV10": 2.43, "PBEsol": 2.58, "rev-vdW-DF2": 2.41}, "binding per atom, against free atoms": {"r²SCAN+rVV10": 2.37, "PBEsol": 2.68, "rev-vdW-DF2": 2.53, "HSE06+D3(BJ)": 2.58}, "binding against two clusters, of 4 and 2 atoms": {"r²SCAN+rVV10": 1.38, "PBEsol": 1.49, "rev-vdW-DF2": 1.21, "HSE06+D3(BJ)": 1.55}, "binding against two clusters, of 3 and 3 atoms": {"r²SCAN+rVV10": 2.45, "PBEsol": 2.6, "rev-vdW-DF2": 2.33}}, "agreement_on_the_sign": {"heaped less flat, for the whole cluster (positive if flat is lower)": "all 4 methods agree", "binding per atom, against lone adatoms": "all 4 methods agree"}, "structures_in_r²SCAN+rVV10": {"surface_cell_ang": [[14.16, 0.0], [7.08, 12.26]], "flat": {"shape": "three-dimensional", "raised_atoms": 0, "distances_between_neighbours_ang": [2.66, 2.66, 2.69, 2.95, 2.95, 2.96, 2.97], "each_atom's_nearest_in_the_slab_ang": ["Te 4.47", "Te 3.73", "Te 4.55", "Te 3.33", "Te 3.92", "Te 3.49"], "heights_over_the_clean_slab's_highest_atom_but_H_ang": [4.1, 3.35, 4.19, 3.14, 3.66, 3.09], "largest_move_of_a_slab_atom_but_H_ang": 0.03, "bader_charge_e": 0.02, "atoms'_Hirshfeld_moments_muB": [0.2, -0.2, 0.0, -0.1, 0.1, 0.0], "moment_of_the_cell_muB": 0.0, "highest_filled_and_lowest_empty_level_on_the_mesh_from_the_vacuum_eV": [-5.08, -4.12], "binding_within_the_cluster_lifted_off_and_frozen_eV": 11.19, "binding_of_that_frozen_cluster_to_the_slab_eV": 1.23, "distance_to_its_periodic_image_ang": 8.0, "atoms_from_its_middle_ang": ["Sb 1.82 -2.49 0.51", "Sb 3.08 -0.27 -0.24", "Sb 0.58 1.05 0.60", "Sb -1.77 2.51 -0.45", "Sb -3.14 0.29 0.07", "Sb -0.58 -1.10 -0.50"], "nearest_slab_atoms_ang": ["Te -0.79 2.11 -3.61", "Te 1.00 -0.96 -3.60", "Te -2.57 -0.96 -3.59", "Te 4.52 -0.96 -3.61"]}, "heaped": {"shape": "three-dimensional", "raised_atoms": 2, "distances_between_neighbours_ang": [2.85, 2.85, 2.87, 2.88, 2.88, 2.88, 2.88, 2.89, 2.89], "each_atom's_nearest_in_the_slab_ang": ["Te 3.77", "Te 3.78", "Te 6.17", "Te 6.22", "Te 3.79", "Te 3.76"], "heights_over_the_clean_slab's_highest_atom_but_H_ang": [3.47, 3.48, 5.96, 5.98, 3.46, 3.48], "largest_move_of_a_slab_atom_but_H_ang": 0.02, "bader_charge_e": 0.04, "atoms'_Hirshfeld_moments_muB": [0.0, 0.0, 0.0, 0.0, 0.0, 0.0], "moment_of_the_cell_muB": 0.0, "highest_filled_and_lowest_empty_level_on_the_mesh_from_the_vacuum_eV": [-5.15, -3.78], "binding_within_the_cluster_lifted_off_and_frozen_eV": 13.28, "binding_of_that_frozen_cluster_to_the_slab_eV": 0.96, "distance_to_its_periodic_image_ang": 10.3, "atoms_from_its_middle_ang": ["Sb 1.45 -1.42 -0.84", "Sb 1.41 1.47 -0.83", "Sb 0.02 -1.45 1.66", "Sb -0.02 1.42 1.67", "Sb -1.40 -1.46 -0.84", "Sb -1.45 1.43 -0.82"], "nearest_slab_atoms_ang": ["Te -1.77 0.04 -4.30", "Te 1.78 0.04 -4.30", "Te 0.01 -3.05 -4.30", "Te 0.01 3.12 -4.31"]}}, "states_in_HSE06+D3(BJ)": {"flat": {"moment_of_the_cell_muB": 0.0, "highest_filled_and_lowest_empty_level_on_the_mesh_from_the_vacuum_eV": [-5.21, -3.95]}, "heaped": {"moment_of_the_cell_muB": 0.0, "highest_filled_and_lowest_empty_level_on_the_mesh_from_the_vacuum_eV": [-5.31, -3.59]}, "clean slab": {"band_edges_from_the_vacuum_on_a_3x3_mesh_through_Gamma_eV": [-5.21, -3.7]}, "D3's_part_of_heaped_less_flat_which_can_jump_with_coordination_eV": 0.43}, "lone_adatom": {"binding_against_the_free_atom_eV": {"r²SCAN+rVV10": 0.4, "PBEsol": 0.61, "rev-vdW-DF2": 0.57, "HSE06+D3(BJ)": 0.68}, "in_r²SCAN+rVV10": {"each_atom's_nearest_in_the_slab_ang": ["Te 2.70"], "heights_over_the_clean_slab's_highest_atom_but_H_ang": [2.57], "largest_move_of_a_slab_atom_but_H_ang": 0.12, "bader_charge_e": -0.01, "atoms'_Hirshfeld_moments_muB": [0.9], "moment_of_the_cell_muB": 1.0, "highest_filled_and_lowest_empty_level_on_the_mesh_from_the_vacuum_eV": [-4.6, -4.15]}}, "free_atom's_unpaired_electrons": {"r²SCAN+rVV10": 3.0, "PBEsol": 3.0, "rev-vdW-DF2": 3.0, "HSE06+D3(BJ)": 3.0}, "clean_slab_in_r²SCAN+rVV10": {"band_edges_from_the_vacuum_on_a_3x3_mesh_through_Gamma_eV": [-5.07, -3.9]}, "other_runs": "Those of the lone adatom, the clean slab and the other references are in this pair's record of two atoms, and each smaller cluster's in its own.", "run_times": ["relaxations with a learned potential, and not DFT, 5 runs (54 atoms): 1 to 26 s each on one shared H100.", "search for a cluster's structures on the learned potential PET-MAD-S v1.6.0 (54 atoms): 313 s on 8 vCPUs (AMD EPYC).", "search for a cluster's structures on the learned potential PET-OMat-S v1.0.0 (54 atoms): 221 s on 8 vCPUs (AMD EPYC).", "r²SCAN+rVV10 points of a first look at a cluster, in the DFT code, 9 runs (54 atoms): 11 to 14 s each on one H100.", "r²SCAN+rVV10 points of a first look at a cluster (first steps chosen on PET-MAD-S v1.6.0, corrected to them), in the DFT code, 7 runs (54 atoms): 18 to 23 s each on one H100.", "r²SCAN+rVV10 points of a first look at a cluster (first steps chosen on PET-OMat-S v1.0.0, corrected to them), in the DFT code, 6 runs (54 atoms): 17 to 45 s each on one H100.", "r²SCAN+rVV10 points that relax a cluster (first steps chosen on PET-MAD-S v1.6.0, corrected to them), in the DFT code (54 atoms): 16 s on one H100.", "r²SCAN+rVV10 points that relax a cluster (first steps chosen on PET-OMat-S v1.0.0, corrected to them), in the DFT code (54 atoms): 16 s on one H100.", "r²SCAN+rVV10 points that relax a cluster, in the DFT code (54 atoms): 28 s on one H100.", "r²SCAN+rVV10 points that relax a cluster, with the search for lower states, in the DFT code, 2 runs (54 atoms): 26 to 37 s each on one H100.", "r²SCAN+rVV10 points that relax a cluster, with the search for lower states (first steps chosen on PET-MAD-S v1.6.0, corrected to them), in the DFT code, 2 runs (54 atoms): 32 to 68 s each on one H100.", "PBEsol points that relax a cluster, with the search for lower states (first steps chosen on PET-MAD-S v1.6.0, corrected to them), in the DFT code, 2 runs (54 atoms): 20 to 36 s each on one H100.", "rev-vdW-DF2 points that relax a cluster, with the search for lower states (first steps chosen on PET-MAD-S v1.6.0, corrected to them), in the DFT code, 2 runs (54 atoms): 21 to 26 s each on one H100.", "HSE06+D3(BJ) single point of a cluster on its slab, with the search for lower states, in the DFT code, 2 runs (54 atoms): 55 to 96 s each on one H100.", "r²SCAN+rVV10 single points of a cluster lifted off its slab, with the search for lower states, in the DFT code, 2 runs (6 atoms): 9 to 13 s each on one H100."]}